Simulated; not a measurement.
{"formula": "Ra2OsH6", "space_group": "Fm-3m", "property": "orbital make-up of the electronic states", "method": {"name": "r²SCAN, with Löwdin's projections of the states", "program": "our DFT code", "known_error": "In our tests on 61 crystals, our DFT code and VASP agreed within 0.05 eV on a centre and 1 point on a share nine times in ten, but another choice of orbitals often changes a share by 10 to 60% of itself, and typically moves a centre by 0.1 eV, or by 0.3 for an early metal's d and 0.7 for a metal's p."}, "notes": ["Our DFT code projects the states on free atoms' orbitals, made orthogonal by Löwdin's method, and our own script averages over energy, so counts and shares are approximate.", "A shell's centre is the mean energy of the middle 80% of its filled states, over all its element's atoms, and its marks are the means around their 10% and 90% points. Its count includes its share of the bonds, so a formally empty shell has one too.", "Energies are from the valence-band top, and states are counted down to −12 eV. A shell may have gaps between its marks, so its centre is a mean and needn't be a level. Weight in a distant band can pull a mark far out, and the centre too.", "The shares of the highest filled and the lowest empty state are means over any states that are degenerate with them. Those within 0.3 eV can differ, since a flatter band nearby can outweigh that state.", "The rest of the states lies in shells that aren't named, such as most elements' outer s, or in no orbital, as between the atoms. Most metals' empty p shells aren't projected on, so their neighbours' counts and shares take in part of that weight.", "The empty d shell of Ra is projected on for the shares, and not for the counts.", "The d shell of Ra is wide enough to take in part of the neighbours' states, so its weight in the filled states can be too high.", "These states are calculated without spin–orbit coupling, which would split Os 5d.", "The remaining notes are on the crystal's structure and ground state.", "Nearly all the compounds of Ra from which the hull is built are copies of like elements' compounds, so a missing competing phase is likelier than usual.", "The gap in r²SCAN is typically 20 to 30% too narrow, by our tests."], "values": {"filled_shells": {"Os 5d": {"electrons_per_atom": 7.6, "centre_eV": -1.21, "lower_mark_eV": -4.5, "upper_mark_eV": -0.1}, "H 1s": {"electrons_per_atom": 1.4, "centre_eV": -3.42, "lower_mark_eV": -6.3, "upper_mark_eV": -2.2}}, "shares_within_0.3_eV_of_the_valence_band_top_percent": {"Os 5d": 89, "Ra 6d": 6, "H 1s": 2, "the rest": 3}, "shares_within_0.3_eV_of_the_conduction_band_bottom_percent": {"Ra 6d": 65, "Os 5d": 26, "H 1s": 4, "the rest": 5}, "shares_of_the_highest_filled_state_percent": {"Os 5d": 94, "Ra 6d": 3, "the rest": 3}, "shares_of_the_lowest_empty_state_percent": {"Ra 6d": 70, "Os 5d": 26, "H 1s": 1, "the rest": 3}}, "structure": {"cell": {"a": 8.281}, "sites": [["Ra", "8c", 0.25, 0.25, 0.25], ["Os", "4a", 0, 0, 0], ["H", "24e", 0.2095, 0, 0]], "relaxed_in": "r²SCAN", "starting_structure": "a guess, made by putting other elements into another crystal's structure, with its cell estimated from like compounds, by learned potentials and a fit to DFT's volumes"}, "ground_state": {"method": "r²SCAN", "program": "our DFT code", "energy_above_hull_meV_per_atom": 0, "magnetic_order": "none"}, "run_times": {"this_property": ["Our DFT code, r²SCAN single point with density of states, 2 runs (9 atoms, 6×6×6 k-mesh, 12×12×12 k-mesh for the density of states): 4 to 5 s each on 16 vCPUs (Intel Xeon).", "Of these, the runs added for the analysis of the shells (methods run: r²SCAN) used 64 vCPU-seconds.", "Of these, the runs added for the analysis of the band edges (methods run: r²SCAN) used 80 vCPU-seconds.", "A calculation may also rest on runs that weren't added for it."]}}